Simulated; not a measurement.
{"formula": "Si(SeO3)2", "space_group": "P2_1/c", "property": "lattice thermal conductivity", "of": {"temperature_K": 600}, "method": {"name": "the phonons' Boltzmann equation with three-phonon, four-phonon and isotope scattering, and wave-like tunnelling between branches, on forces from r²SCAN", "program": "The DFT code, phono3py 4.13 and FourPhonon 1.3, with our own scripts for the force constants", "known_error": "In our test of r²SCAN near 300 K on 44 crystals that are bonded in three dimensions, it lay typically 13% above single crystals' measured values and 50% above polycrystals', and one in ten was off by a factor of 2."}, "notes": ["The crystal is taken as perfectly ordered, and any mixing of its elements on one kind of site, as in a solid solution, would usually lower the conductivity, and greatly if their masses differ widely.", "The conductivity is a mean over directions, for the perfect lattice as it is at 0 K, whether or not that survives to this temperature.", "The force constants were fitted to the forces in 78 randomly displaced supercells, with Born charges found by perturbation theory with r²SCAN.", "The strongest bonds set the cubic forces' share, which says little of a loosely held atom.", "The carriers' medians are weighted by the heat that each mode carries, and that of the free path needn't be the product of the other two. These medians follow whichever modes still carry the heat, so more scattering can raise them.", "Branches are counted from the lowest at each wavevector.", "The phonons' mesh has 385 wavevectors, and a listed mode's share of the heat is that of all its equivalent wavevectors together. The modes nearest Γ also stand for the longer waves that the mesh misses, so their shares, and those of the lowest frequencies, depend on the mesh.", "Tunnelling between branches is in the conductivity, and is left out of the shares of the heat and of the medians.", "An element's sites are numbered in the order in which the structure lists them.", "Wavevectors q are in the reciprocal axes of the conventional cell.", "The remaining notes are on the crystal's structure and ground state.", "The gap in r²SCAN is typically 20 to 30% too narrow, by our tests."], "values": {"conductivity_W_per_m_K": 6.0, "conductivity_by_axis_W_per_m_K": {"a": 8.1, "b": 4.1, "c": 6.4}, "principal_conductivities_W_per_m_K": [4.1, 5.8, 8.1], "isotopically_pure_conductivity_W_per_m_K": 6.0, "conductivity_in_100_nm_grains_W_per_m_K": 4.5, "conductivity_by_axis_within_one_100_nm_grain_W_per_m_K": {"a": 6.3, "b": 3.1, "c": 4.8}, "frequency_below_which_heat_is_carried_in_100_nm_grains_cm-1": {"50%": 84, "90%": 344}, "percent_of_heat_by_the_lowest_three_branches_in_100_nm_grains": 60, "lattice_thermal_diffusivity_mm2_per_s": 2.1, "isochoric_heat_capacity_MJ_per_m3_K": 2.81, "heat_carriers": {"median_free_path_nm": 23, "median_speed_km_per_s": 3.1, "median_lifetime_ps": 7.1, "percent_of_heat_capacity_that_carries_half_the_heat": 1.2}, "frequency_below_which_heat_is_carried_cm-1": {"50%": 68, "90%": 244}, "percent_of_heat_by_frequency_cm-1": {"0 to 50": 31, "50 to 100": 39, "100 to 150": 15, "150 to 200": 4, "200 to 250": 2, "250 to 300": 2, "300 to 350": 1, "350 to 400": 2, "400 to 450": 1, "over 450": 4}, "percent_of_heat_by_branch": {"1": 28, "2": 21, "3": 20, "4": 5, "5": 4, "6": 3, "7 to 54": 18}, "modes_that_carry_the_most_heat": [{"branch": 1, "at": "q = (0, 1/7, 1/5)", "equivalent_wavevectors": 4, "frequency_cm-1": 25, "speed_km_per_s": 3.1, "lifetime_ps": 45, "percent_of_heat": 2.2}, {"branch": 3, "at": "q = (1/11, 0, 0)", "equivalent_wavevectors": 2, "frequency_cm-1": 50, "speed_km_per_s": 6.7, "lifetime_ps": 17, "percent_of_heat": 2.2}, {"branch": 1, "at": "q = (1/11, 1/7, 0)", "equivalent_wavevectors": 4, "frequency_cm-1": 26, "speed_km_per_s": 3.1, "lifetime_ps": 42, "percent_of_heat": 2.0}, {"branch": 2, "at": "q = (0, 1/7, 0)", "equivalent_wavevectors": 2, "frequency_cm-1": 27, "speed_km_per_s": 3.7, "lifetime_ps": 47, "percent_of_heat": 1.9}, {"branch": 2, "at": "q = (1/11, 0, −1/5)", "equivalent_wavevectors": 2, "frequency_cm-1": 29, "speed_km_per_s": 3.6, "lifetime_ps": 40, "percent_of_heat": 1.7}, {"branch": 3, "at": "q = (1/11, 1/7, −1/5)", "equivalent_wavevectors": 4, "frequency_cm-1": 56, "speed_km_per_s": 5.3, "lifetime_ps": 11, "percent_of_heat": 1.6}, {"branch": 3, "at": "q = (1/11, 1/7, 0)", "equivalent_wavevectors": 4, "frequency_cm-1": 60, "speed_km_per_s": 5.8, "lifetime_ps": 9.3, "percent_of_heat": 1.6}, {"branch": 3, "at": "q = (1/11, 0, −1/5)", "equivalent_wavevectors": 2, "frequency_cm-1": 47, "speed_km_per_s": 6.2, "lifetime_ps": 13, "percent_of_heat": 1.6}], "heat_capacity_weighted_anharmonic_linewidth_percent_of_frequency": 2.7, "cubic_forces_at_classical_thermal_displacements_percent_of_harmonic": 17, "four_phonon_percent_of_heat_carrying_phonons_scattering": 9, "tunnelling_percent_of_conductivity": 9}, "structure": {"cell": {"a": 4.935, "b": 6.751, "c": 8.587, "beta": 124.29}, "sites": [["Si", "2a", 0, 0, 0], ["Se", "4e", 0.3013, 0.165, 0.788], ["O", "4e", 0.1897, 0.0913, 0.2333], ["O", "4e", 0.2688, 0.154, 0.9777], ["O", "4e", 0.2855, 0.7026, 0.5889]], "relaxed_in": "r²SCAN", "starting_structure": "a guess, made by putting other elements into another crystal's structure, and relaxing or resizing it with learned potentials"}, "ground_state": {"method": "r²SCAN", "program": "dft", "energy_above_hull_meV_per_atom": 13, "magnetic_order": "none"}, "notes_on_the_results": {"notes": ["The direction of the lowest principal value lies along b.", "The conductivity would be 10% higher without four-phonon scattering, and unchanged in the relaxation-time approximation.", "Our own correction for the longest sound waves, which phono3py's mesh samples poorly, gives 12% of the conductivity.", "The grains' walls are taken to scatter every phonon. The conductivity in grains includes 0.52 W/(m K) of tunnelling, which was calculated again with the walls' scattering added to the modes' widths. The values by axis within one grain include tunnelling.", "Tunnelling isn't calculated again for the mean values without four-phonon scattering and with one isotope of each element, but is held at 0.52 W/(m K).", "By the fitted force constants, the lowest optical mode at Γ is 85 cm⁻¹, with 62% of its kinetic energy on Se and 38% on O (18% on O3 and 17% on O1); and the lowest mode of the waves that double the cell, at q = (0, 1/2, 1/2), is 55 cm⁻¹, with 50% of its kinetic energy on Se, 37% on O (14% on O2 and 12% on O3) and 14% on Si. A mode can be low because its atoms are heavy, so these shares needn't show which atom is held most loosely.", "A separate calculation of its harmonic spectrum, by frozen waves, found no imaginary mode at its own wavevectors."]}, "run_times": {"this_property": ["Drawing of randomly displaced supercells: 2 s on 4 vCPUs (AMD EPYC).", "r²SCAN single point, 72 runs: from 7 s (72 atoms, 4 k-points) to 25 s (90 atoms, 2×2×2 k-mesh) on 16 vCPUs, summing to 14 min.", "r²SCAN single point, 10 runs: from 13 s (54 atoms, 4 k-points) to 20 s (90 atoms, 2 k-points) on 4 vCPUs, summing to 2.7 min.", "r²SCAN DFPT permittivity and Born charges with their ground state (18 atoms, 40 k-points, further k-points of its own for the field's response): 12 s on 16 vCPUs (AMD EPYC).", "phono3py and FourPhonon, phonon Boltzmann transport with three-phonon scattering and randomly sampled four-phonon processes, after a fit of force constants to given forces (18 atoms, 385 three-phonon q-points): 4.9 min on 16 vCPUs (AMD EPYC).", "Together these used 5.4 vCPU-hours."]}}